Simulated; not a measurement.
{"title": "Ordered monolayers of R–PO(OH)₂ (R = butyl) on bare Au(111)", "method": "Plane-wave PAW DFT in VASP 6.6.1, at 0 K with no vibrations. rev-vdW-DF2 relaxed the structures, and r²SCAN+rVV10, optB88-vdW and BEEF-vdW are single points on those. The three vdW-DFs use VASP's recommended PAW datasets at 500 eV, and r²SCAN+rVV10 harder ones at 600 eV. The single points have real-space projectors, a dipole correction and on a metal a finer mesh of k-points than the relaxations. Smearing is Gaussian, of 0.15 eV on a metal and otherwise 0.03, and energies are extrapolated to none. At each density, rigid molecules with extended chains were packed from random starts, the learned potential PET-MAD-S with D3 relaxed and varied the best of those, and DFT relaxed the lowest few. The free molecule is the lowest of up to four conformers, with its chain extended.", "known_errors": "This kind of calculation missed our marks against measured monolayers, each of which was compared at its measured density, or else at the one with the lowest energy per molecule. For 33 layers the change of work function was off by 0.5 to 0.6 eV (69 to 87%, by the functional), mostly too negative, which is about as poor as guessing one value. Only 8 of those were measured from a clean face, and there rev-vdW-DF2 was off by 0.4 eV (56%). The tilts of 22 were off by 23° (109%), mostly too large. The thicknesses of 13 were off by 18%, and the densities of 18 by 19%, both mostly too small. The energies are unchecked. A second, harder search of 55 random layers found a packing over 0.1 eV lower for 3 of them, by up to 0.3 eV (16%). It moved their changes of work function, which depend strongly on the packing, by about 0.14 eV (12%) on average, and by up to 1.6 eV. Finer k-points moved 16 layers' energies by at most 0.02 eV (0.3% on average). The layer is a perfect crystal with at most three molecules in its cell, on a flat face. So small a cell can space the heads unevenly, which overstates a layer's crowding. A real layer has disordered chains, domains and pinholes, and may rebuild the face, as thiolates do on Cu, Ag and Au by binding adatoms. The search started from the stated form of the head, with acidic protons free to move, so another form may be lower. No barrier to forming the layer, or to its falling apart, was calculated. The energies leave out the entropy that a gas loses on binding, and any solvent, so they don't by themselves say which density forms. ", "face": {"name": "bare Au(111)", "made": "The slab was cut from the bulk crystal, with 4 atomic layers. The lowest 2 are held at the bulk's places. It keeps the lattice constants of r²SCAN+rVV10, and was relaxed again in each layer's own cell.", "caveat": "The slab lacks the real face's herringbone reconstruction."}, "molecule": {"formula": "C₄H₁₁O₃P", "smiles": "OP(=O)(O)CCCC", "R": "butyl"}, "equation": "R–PO(OH)₂ → RPO₃* + H₂", "notation": "* marks what is on the face, and a negative energy is downhill from the clean face and the gas. A tilt is from the face's normal, and the thickness runs from the clean face's highest atom to each molecule's highest, both other than H, and is averaged over the cell's molecules. The change of work function is that of the vacuum level over the face, against that under the slab.", "layers": [{"molecules_per_nm²": 4.58, "area_per_molecule_Å²": 21.8, "molecules_in_the_cell": 1, "k_points": "9×9", "energy_of_the_equation_per_molecule_eV": {"rev-vdW-DF2": 1.01, "r²SCAN+rVV10": 0.96, "optB88-vdW": 0.79, "BEEF-vdW": 1.56}, "energy_per_area_in_rev-vdW-DF2_eV_per_nm²": 4.6, "change_of_work_function_eV": {"rev-vdW-DF2": -0.06, "r²SCAN+rVV10": 0.29, "optB88-vdW": 0.02, "BEEF-vdW": 0.27}, "work_function_of_the_clean_slab_eV": {"rev-vdW-DF2": 5.44, "r²SCAN+rVV10": 5.25, "optB88-vdW": 5.46, "BEEF-vdW": 5.34}, "tilt_of_each_tail_degrees": [40], "thickness_Å": 7.1, "gauche_bonds_within_the_cell's_tails": 0, "each_molecule's_bonds_to_the_face_Å": ["O–Au 2.13, O–Au 2.13, O–Au 2.15"], "packings_relaxed_with_the_potential": 59, "DFT's_other_packings_above_it_eV_per_molecule": [0.08, 0.1]}, {"molecules_per_nm²": 3.92, "area_per_molecule_Å²": 25.5, "molecules_in_the_cell": 2, "k_points": "4×9", "energy_of_the_equation_per_molecule_eV": {"rev-vdW-DF2": 0.95, "r²SCAN+rVV10": 0.89, "optB88-vdW": 0.76, "BEEF-vdW": 1.48}, "energy_per_area_in_rev-vdW-DF2_eV_per_nm²": 3.7, "change_of_work_function_eV": {"rev-vdW-DF2": 0.03, "r²SCAN+rVV10": 0.29, "optB88-vdW": 0.09, "BEEF-vdW": 0.35}, "work_function_of_the_clean_slab_eV": {"rev-vdW-DF2": 5.49, "r²SCAN+rVV10": 5.3, "optB88-vdW": 5.51, "BEEF-vdW": 5.39}, "tilt_of_each_tail_degrees": [53, 42], "thickness_Å": 6.7, "gauche_bonds_within_the_cell's_tails": 0, "each_molecule's_bonds_to_the_face_Å": ["O–Au 2.11, O–Au 2.14, O–Au 2.16", "O–Au 2.13, O–Au 2.14, O–Au 2.15"], "packings_relaxed_with_the_potential": 80, "DFT's_other_packings_above_it_eV_per_molecule": [0.03, 0.11]}, {"molecules_per_nm²": 3.43, "area_per_molecule_Å²": 29.1, "molecules_in_the_cell": 1, "k_points": "7×8", "energy_of_the_equation_per_molecule_eV": {"rev-vdW-DF2": 0.89, "r²SCAN+rVV10": 0.8, "optB88-vdW": 0.67, "BEEF-vdW": 1.54}, "energy_per_area_in_rev-vdW-DF2_eV_per_nm²": 3.0, "change_of_work_function_eV": {"rev-vdW-DF2": 0.23, "r²SCAN+rVV10": 0.47, "optB88-vdW": 0.32, "BEEF-vdW": 0.52}, "work_function_of_the_clean_slab_eV": {"rev-vdW-DF2": 5.46, "r²SCAN+rVV10": 5.26, "optB88-vdW": 5.47, "BEEF-vdW": 5.35}, "tilt_of_each_tail_degrees": [86], "thickness_Å": 4.9, "gauche_bonds_within_the_cell's_tails": 0, "each_molecule's_bonds_to_the_face_Å": ["O–Au 2.12, O–Au 2.15, O–Au 2.17"], "packings_relaxed_with_the_potential": 76, "DFT's_other_packings_above_it_eV_per_molecule": [0.06, 0.07]}], "between_the_densities": {"molecules_per_nm²_with_the_lowest_energy_per_molecule": {"rev-vdW-DF2": 3.43, "r²SCAN+rVV10": 3.43, "optB88-vdW": 3.43, "BEEF-vdW": 3.92}, "one_density_is_within_0.05_eV_of_the_lowest_in_every_method": false, "energy_of_each_added_molecule_eV": {"from 3.43 to 3.92 per nm²": {"rev-vdW-DF2": 1.4, "r²SCAN+rVV10": 1.6, "optB88-vdW": 1.4, "BEEF-vdW": 1.1}, "from 3.92 to 4.58 per nm²": {"rev-vdW-DF2": 1.4, "r²SCAN+rVV10": 1.4, "optB88-vdW": 0.9, "BEEF-vdW": 2.0}}, "note": "An added molecule's energy is a small difference between two layers, which magnifies their errors several times."}, "structure_of_one_layer": {"molecules_per_nm²": 3.92, "cell_Å": [[-2.899, 10.044, 0.0], [-4.349, -2.511, 0.0], [0.0, 0.0, 36.0]], "atoms_Å": ["Au -2.90 6.70 1.00 held", "Au -5.80 3.35 3.37 held", "Au -4.37 2.50 5.78", "Au -2.92 1.60 8.12", "Au -5.80 6.70 1.00 held", "Au -4.35 5.86 3.37 held", "Au -2.92 5.03 5.80", "Au -1.43 4.14 8.12", "Au -1.45 4.18 1.00 held", "Au -4.35 0.84 3.37 held", "Au -2.90 0.00 5.75", "Au -1.52 -0.83 8.10", "Au -4.35 4.18 1.00 held", "Au -2.90 3.35 3.37 held", "Au -1.48 2.52 5.74", "Au -4.40 -0.87 8.10", "Au -4.35 -0.84 1.00 held", "Au -2.90 -1.67 3.37 held", "Au -4.35 7.52 5.76", "Au -2.94 6.61 8.18", "Au -2.90 1.67 1.00 held", "Au -1.45 0.84 3.37 held", "Au -0.01 -0.01 5.72", "Au -5.83 6.73 8.04", "Au -1.45 -0.84 1.00 held", "Au -2.90 8.37 3.37 held", "Au -5.80 4.99 5.78", "Au -4.44 4.19 8.14", "O -2.93 6.97 10.31", "P -2.91 8.47 10.67", "O -4.21 9.22 10.23", "O -1.63 9.20 10.15", "C -2.79 8.68 12.47", "C -2.66 10.16 12.83", "C -2.28 10.40 14.29", "C -2.06 11.89 14.58", "H -1.89 8.11 12.77", "H -3.67 8.20 12.93", "H -3.61 10.68 12.59", "H -1.90 10.63 12.18", "H -3.06 9.99 14.96", "H -1.36 9.84 14.52", "H -1.30 12.31 13.91", "H -1.73 12.06 15.62", "H -2.99 12.46 14.43", "O -2.91 1.75 10.26", "P -2.90 3.24 10.70", "O -4.18 4.01 10.25", "O -1.59 3.95 10.25", "C -2.90 3.26 12.51", "C -2.83 4.67 13.09", "C -2.70 4.65 14.61", "C -2.60 6.05 15.22", "H -2.02 2.66 12.81", "H -3.80 2.72 12.83", "H -3.73 5.24 12.79", "H -1.98 5.21 12.64", "H -3.56 4.11 15.05", "H -1.80 4.07 14.89", "H -1.73 6.60 14.81", "H -2.49 6.01 16.31", "H -3.50 6.65 15.00"]}, "run_times": ["rev-vdW-DF2 relaxation of a molecule in VASP, with the learned potential PET-MAD-S choosing the steps, 4 runs (19 atoms): 325 to 1,616 s each on 32 vCPUs (AMD EPYC).", "single points of a molecule in VASP, in rev-vdW-DF2, optB88-vdW, BEEF-vdW (19 atoms): 177 s on 32 vCPUs (Intel Xeon).", "single points of a molecule in VASP, in r²SCAN+rVV10 (19 atoms): 283 s on 32 vCPUs (AMD EPYC).", "rev-vdW-DF2 relaxation of a molecule in VASP, with the learned potential PET-MAD-S choosing the steps (2 atoms): 160 s on 8 vCPUs (AMD EPYC).", "single points of a molecule in VASP, in rev-vdW-DF2, optB88-vdW, BEEF-vdW (2 atoms): 206 s on 8 vCPUs (AMD EPYC).", "single points of a molecule in VASP, in r²SCAN+rVV10 (2 atoms): 183 s on 8 vCPUs (AMD EPYC).", "search over packings with the learned potential PET-MAD-S and D3, 2 runs (29 to 33 atoms): 161 to 293 s each on 16 vCPUs (AMD EPYC).", "rev-vdW-DF2 relaxation in VASP, with the learned potential PET-MAD-S choosing the steps, 14 runs (12 to 33 atoms): 314 to 1,126 s each on 16 vCPUs (AMD EPYC).", "single points in VASP, in rev-vdW-DF2, optB88-vdW, BEEF-vdW, 8 runs (12 to 33 atoms): 1,077 to 2,278 s each on 16 vCPUs (AMD EPYC).", "single points in VASP, in r²SCAN+rVV10, 6 runs (12 to 62 atoms): 898 to 4,846 s each on 32 vCPUs (AMD EPYC, Intel Xeon).", "single points in VASP, in rev-vdW-DF2, with spin, 2 runs (29 to 33 atoms): 474 to 542 s each on 16 vCPUs (AMD EPYC).", "search over packings with the learned potential PET-MAD-S and D3 (62 atoms): 311 s on 32 vCPUs (AMD EPYC).", "rev-vdW-DF2 relaxation in VASP, with the learned potential PET-MAD-S choosing the steps, 3 runs (62 atoms): 1,053 to 2,504 s each on 32 vCPUs (AMD EPYC).", "single points in VASP, in rev-vdW-DF2, optB88-vdW, BEEF-vdW, 2 runs (62 atoms): 1,743 to 2,014 s each on 32 vCPUs (AMD EPYC, Intel Xeon).", "single points in VASP, in rev-vdW-DF2, with spin (62 atoms): 506 s on 32 vCPUs (Intel Xeon)."]}